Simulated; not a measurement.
{"series": "Wet etching by OH⁻, with 3 further water molecules: Ge(OH)₃ bound to a bridge or a halogen", "what_changes": "the group that leaves", "about": "These values are gathered from the members' own records, and the series may have further members that aren't given here. A pair of members is compared in the methods that have both. The methods disagree on it if two put it in opposite orders, each by more than any stated margin, and it's otherwise too close to tell if one is within that margin. Signs are counted likewise. A percentage is null where the mean size is within the margin. Agreement between methods doesn't show that they're right.", "quantities": [{"quantity": "the free-energy barrier at 25 °C, in kJ/mol, as the largest rise from the separate reactants, their complex or an intermediate", "methods_and_checks": ["Each cluster is a free molecule, whose name gives the bond that breaks after a dash, or as atoms 1 and 2 of its SMILES, and one step's rate isn't a film's etch rate. The functionals' values are def2-TZVPD single points by PySCF 2.15.1, in SMD water unless another continuum is named, on B3LYP-D4's structures, which a learned potential proposed, and with B3LYP-D4's vibrations. Any CCSD(T) is Psi4 1.11's DLPNO, with MP2's correction to the basis limit and ωB97M-V's solvation. The separate reactants are the cluster alone, and the etchant with its waters, each at 1 mol/L but for water, which is pure. Every method's barrier is along the path whose top is the lowest found by ωB97M-V, though it may start from a minimum beside that path, and every method's highest free energy is on that same path, which needn't be the lowest by the other methods. These calculations missed their check against measurements. ωB97M-V's barriers are 13 kJ/mol (17%) off on average for molecules in water, and order 49 of 53 clearly different pairs rightly, but its differences are about as far off as the measured ones are large. Against films' etch rates it's 27 kJ/mol (30%) off for Si, Ge and their compounds, and 44 (54%) too low for metals' oxides. It orders only 24 of 35 clear pairs of films rightly, and wrongly makes nitride faster than silica in dilute HF, and Ge slower than Si in H₂O₂.", "Water's own path also runs in such a bath, so a barrier above water's doesn't mean that this etchant slows the step."], "members": [{"member": "Ge(OH)₃–OH", "note": "Associative.", "ωB97M-V": 43.4, "PBE0-D3(BJ)": 36.5, "LC-ωPBE-D3(BJ)": 40.3, "CCSD(T)": 42.4, "ωB97M-V in C-PCM": 37.3}, {"member": "Ge(OH)₃–OGe(OH)₃", "note": "Associative.", "ωB97M-V": 39.3, "PBE0-D3(BJ)": 36.3, "r²SCAN-D4": 35.5, "LC-ωPBE-D3(BJ)": 42.0, "ωB97M-V in C-PCM": 40.8}, {"member": "Ge(OH)₃–OSi(OH)₃", "note": "Associative.", "ωB97M-V": 31.5, "PBE0-D3(BJ)": 26.6, "r²SCAN-D4": 27.8, "LC-ωPBE-D3(BJ)": 31.4, "ωB97M-V in C-PCM": 30.4}, {"member": "Ge(OH)₃–OGeH₃", "note": "Associative.", "ωB97M-V": 39.2, "PBE0-D3(BJ)": 38.9, "r²SCAN-D4": 32.1, "LC-ωPBE-D3(BJ)": 37.5, "ωB97M-V in C-PCM": 36.0}, {"member": "Ge(OH)₃–NHGeH₃", "note": "Associative.", "ωB97M-V": 31.9, "PBE0-D3(BJ)": 31.7, "r²SCAN-D4": 27.5, "LC-ωPBE-D3(BJ)": 38.6, "ωB97M-V in C-PCM": 34.9}, {"member": "Ge(OH)₃–SGeH₃", "note": "Associative.", "ωB97M-V": 42.4, "PBE0-D3(BJ)": 48.8, "r²SCAN-D4": 43.7, "LC-ωPBE-D3(BJ)": 46.6, "ωB97M-V in C-PCM": 37.0}, {"member": "Ge(OH)₃–F", "note": "Associative.", "ωB97M-V": 25.6, "PBE0-D3(BJ)": 26.9, "r²SCAN-D4": 21.8, "LC-ωPBE-D3(BJ)": 26.6, "CCSD(T)": 34.0, "ωB97M-V in C-PCM": 21.7}, {"member": "Ge(OH)₃–Cl", "note": "Associative.", "ωB97M-V": 34.7, "PBE0-D3(BJ)": 39.3, "r²SCAN-D4": 30.2, "LC-ωPBE-D3(BJ)": 37.3, "CCSD(T)": 51.6, "ωB97M-V in C-PCM": 31.3}]}, {"quantity": "the path's highest free energy above the separate reactants at 25 °C, in kJ/mol", "methods_and_checks": ["Each cluster is a free molecule, whose name gives the bond that breaks after a dash, or as atoms 1 and 2 of its SMILES, and one step's rate isn't a film's etch rate. The functionals' values are def2-TZVPD single points by PySCF 2.15.1, in SMD water unless another continuum is named, on B3LYP-D4's structures, which a learned potential proposed, and with B3LYP-D4's vibrations. Any CCSD(T) is Psi4 1.11's DLPNO, with MP2's correction to the basis limit and ωB97M-V's solvation. The separate reactants are the cluster alone, and the etchant with its waters, each at 1 mol/L but for water, which is pure. Every method's barrier is along the path whose top is the lowest found by ωB97M-V, though it may start from a minimum beside that path, and every method's highest free energy is on that same path, which needn't be the lowest by the other methods. These calculations missed their check against measurements. ωB97M-V's barriers are 13 kJ/mol (17%) off on average for molecules in water, and order 49 of 53 clearly different pairs rightly, but its differences are about as far off as the measured ones are large. Against films' etch rates it's 27 kJ/mol (30%) off for Si, Ge and their compounds, and 44 (54%) too low for metals' oxides. It orders only 24 of 35 clear pairs of films rightly, and wrongly makes nitride faster than silica in dilute HF, and Ge slower than Si in H₂O₂.", "Water's own path also runs in such a bath, so a barrier above water's doesn't mean that this etchant slows the step."], "members": [{"member": "Ge(OH)₃–OH", "ωB97M-V": 27.6, "PBE0-D3(BJ)": 28.9, "LC-ωPBE-D3(BJ)": 35.2, "CCSD(T)": 35.1, "ωB97M-V in C-PCM": 15.3}, {"member": "Ge(OH)₃–OGe(OH)₃", "ωB97M-V": 1.3, "PBE0-D3(BJ)": 4.5, "r²SCAN-D4": -7.5, "LC-ωPBE-D3(BJ)": 13.2, "ωB97M-V in C-PCM": -11.9}, {"member": "Ge(OH)₃–OSi(OH)₃", "ωB97M-V": -6.6, "PBE0-D3(BJ)": -4.5, "r²SCAN-D4": -13.7, "LC-ωPBE-D3(BJ)": 3.3, "ωB97M-V in C-PCM": -15.3}, {"member": "Ge(OH)₃–OGeH₃", "ωB97M-V": 28.3, "PBE0-D3(BJ)": 30.0, "r²SCAN-D4": 16.5, "LC-ωPBE-D3(BJ)": 37.0, "ωB97M-V in C-PCM": 15.4}, {"member": "Ge(OH)₃–NHGeH₃", "ωB97M-V": 31.9, "PBE0-D3(BJ)": 31.7, "r²SCAN-D4": 21.8, "LC-ωPBE-D3(BJ)": 38.6, "ωB97M-V in C-PCM": 26.6}, {"member": "Ge(OH)₃–SGeH₃", "ωB97M-V": 31.5, "PBE0-D3(BJ)": 33.5, "r²SCAN-D4": 24.4, "LC-ωPBE-D3(BJ)": 39.2, "ωB97M-V in C-PCM": 18.3}, {"member": "Ge(OH)₃–F", "ωB97M-V": 7.4, "PBE0-D3(BJ)": 4.9, "r²SCAN-D4": -3.7, "LC-ωPBE-D3(BJ)": 13.2, "CCSD(T)": 11.6, "ωB97M-V in C-PCM": -8.8}, {"member": "Ge(OH)₃–Cl", "ωB97M-V": 11.4, "PBE0-D3(BJ)": 12.7, "r²SCAN-D4": -0.4, "LC-ωPBE-D3(BJ)": 19.8, "CCSD(T)": 23.6, "ωB97M-V in C-PCM": -3.6}]}]}